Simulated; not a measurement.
{"series": "The (0001) films of WC (WC type) with both faces ending in W, with F on the upper face", "what_changes": "the thickness", "about": "These values are gathered from the members' own records, and the series may have further members that aren't given here. A pair of members is compared in the methods that have both. The methods disagree on it if two put it in opposite orders, each by more than any stated margin, and it's otherwise too close to tell if one is within that margin. Signs are counted likewise. A percentage is null where the mean size is within the margin. Agreement between methods doesn't show that they're right.", "quantities": [{"quantity": "the ballistic conductance per area along [11-20], in 1/(fΩ m²)", "methods_and_checks": ["Plane-wave DFT in VASP, for perfect, free-standing cuts through the crystal, relaxed in r²SCAN, and scaled to each other method's lattice. The cover has one atom in every 2 repeats of the bare film, or 6.8 per nm². It's perfectly ordered, so it changes the bands but scatters nothing. Its atoms lie 2.9 Å apart, in rows that are 5.1 Å apart and run at 60° to [11-20] and 30° to [1-100]. PBEsol+SOC has spin–orbit coupling. Sizes are nominal. The ballistic conductance counts the open channels at 300 K, and isn't a resistivity. It hasn't been checked against measurements."], "members": [{"member": "0.71 nm, of W6C4F", "r²SCAN": 0.526, "PBEsol": 0.617, "RPBE": 0.57, "PBEsol+SOC": 0.55}, {"member": "1.28 nm, of W10C8F", "r²SCAN": 0.334, "PBEsol": 0.367, "RPBE": 0.344, "PBEsol+SOC": 0.387}], "agreement": {"margin": 0.008, "all methods": {"on_each_member's_sign": {"agree": 2, "disagree": 0}, "on_each_pair's_order": {"agree": 1, "disagree": 0}}, "PBEsol against r²SCAN": {"on_each_member's_sign": {"agree": 2, "disagree": 0}, "on_each_pair's_order": {"agree": 1, "disagree": 0}, "mean_difference": 0.062, "mean_absolute_difference_as_percent_of_the_mean_size": 14.4, "mean_absolute_difference_in_changes_between_members_as_percent_of_their_mean_size": 30.2}, "RPBE against r²SCAN": {"on_each_member's_sign": {"agree": 2, "disagree": 0}, "on_each_pair's_order": {"agree": 1, "disagree": 0}, "mean_difference": 0.027, "mean_absolute_difference_as_percent_of_the_mean_size": 6.3, "mean_absolute_difference_in_changes_between_members_as_percent_of_their_mean_size": 17.7}, "PBEsol+SOC against r²SCAN": {"on_each_member's_sign": {"agree": 2, "disagree": 0}, "on_each_pair's_order": {"agree": 1, "disagree": 0}, "mean_difference": 0.0385, "mean_absolute_difference_as_percent_of_the_mean_size": 9.0, "mean_absolute_difference_in_changes_between_members_as_percent_of_their_mean_size": 15.1}}}, {"quantity": "the ballistic conductance per area along [1-100], in 1/(fΩ m²)", "methods_and_checks": ["Plane-wave DFT in VASP, for perfect, free-standing cuts through the crystal, relaxed in r²SCAN, and scaled to each other method's lattice. The cover has one atom in every 2 repeats of the bare film, or 6.8 per nm². It's perfectly ordered, so it changes the bands but scatters nothing. Its atoms lie 2.9 Å apart, in rows that are 5.1 Å apart and run at 60° to [11-20] and 30° to [1-100]. PBEsol+SOC has spin–orbit coupling. Sizes are nominal. The ballistic conductance counts the open channels at 300 K, and isn't a resistivity. It hasn't been checked against measurements."], "members": [{"member": "0.71 nm, of W6C4F", "r²SCAN": 0.56, "PBEsol": 0.657, "RPBE": 0.61, "PBEsol+SOC": 0.55}, {"member": "1.28 nm, of W10C8F", "r²SCAN": 0.341, "PBEsol": 0.376, "RPBE": 0.352, "PBEsol+SOC": 0.39}], "agreement": {"margin": 0.008, "all methods": {"on_each_member's_sign": {"agree": 2, "disagree": 0}, "on_each_pair's_order": {"agree": 1, "disagree": 0}}, "PBEsol against r²SCAN": {"on_each_member's_sign": {"agree": 2, "disagree": 0}, "on_each_pair's_order": {"agree": 1, "disagree": 0}, "mean_difference": 0.066, "mean_absolute_difference_as_percent_of_the_mean_size": 14.7, "mean_absolute_difference_in_changes_between_members_as_percent_of_their_mean_size": 28.3}, "RPBE against r²SCAN": {"on_each_member's_sign": {"agree": 2, "disagree": 0}, "on_each_pair's_order": {"agree": 1, "disagree": 0}, "mean_difference": 0.0305, "mean_absolute_difference_as_percent_of_the_mean_size": 6.8, "mean_absolute_difference_in_changes_between_members_as_percent_of_their_mean_size": 17.8}, "PBEsol+SOC against r²SCAN": {"on_each_member's_sign": {"agree": 2, "disagree": 0}, "on_each_pair's_order": {"agree": 1, "disagree": 0}, "mean_difference": 0.0195, "mean_absolute_difference_as_percent_of_the_mean_size": 6.5, "mean_absolute_difference_in_changes_between_members_as_percent_of_their_mean_size": 26.9}}}, {"quantity": "the adsorption energy over half a molecule, in eV", "methods_and_checks": ["Plane-wave DFT in VASP, for perfect, free-standing cuts through the crystal, relaxed in r²SCAN, and scaled to each other method's lattice. The cover has one atom in every 2 repeats of the bare film, or 6.8 per nm². It's perfectly ordered, so it changes the bands but scatters nothing. Its atoms lie 2.9 Å apart, in rows that are 5.1 Å apart and run at 60° to [11-20] and 30° to [1-100]. PBEsol+SOC has spin–orbit coupling. Sizes are nominal. The ballistic conductance counts the open channels at 300 K, and isn't a resistivity. It hasn't been checked against measurements."], "members": [{"member": "0.71 nm, of W6C4F", "r²SCAN": -3.96, "PBEsol": -3.78, "RPBE": -3.37}, {"member": "1.28 nm, of W10C8F", "r²SCAN": -4.05, "PBEsol": -3.86, "RPBE": -3.45}], "agreement": {"margin": 0.03, "all methods": {"on_each_member's_sign": {"agree": 2, "disagree": 0}, "on_each_pair's_order": {"agree": 1, "disagree": 0}}, "PBEsol against r²SCAN": {"on_each_member's_sign": {"agree": 2, "disagree": 0}, "on_each_pair's_order": {"agree": 1, "disagree": 0}, "mean_difference": 0.185, "mean_absolute_difference_as_percent_of_the_mean_size": 4.6, "mean_absolute_difference_in_changes_between_members_as_percent_of_their_mean_size": 11.1}, "RPBE against r²SCAN": {"on_each_member's_sign": {"agree": 2, "disagree": 0}, "on_each_pair's_order": {"agree": 1, "disagree": 0}, "mean_difference": 0.595, "mean_absolute_difference_as_percent_of_the_mean_size": 14.9, "mean_absolute_difference_in_changes_between_members_as_percent_of_their_mean_size": 11.1}}}]}